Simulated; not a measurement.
{"formula": "ZrTa2Ga4", "space_group": "I4/mmm", "property": "Bader charges", "method": {"name": "r²SCAN, with Bader's analysis of the density", "program": "our DFT code", "known_error": "In our tests on over 100 crystals, our DFT code's and VASP's mean charges of an element differed by 0.01 e in the median, and by about 0.3 e at most, in perchlorates, where our DFT code's match a calculation with all the electrons."}, "notes": ["A Bader charge is not an oxidation state: in a salt it's usually smaller, and in an alloy it also counts how the atoms share the space.", "Our own script averages the atoms' charges, and gives any maximum of the density on a bond between two like atoms of a non-metal or metalloid to those atoms.", "Electrons between the atoms, as in an electride, count as an atom's unless the density has a maximum there.", "The values leave out spin–orbit coupling."], "structure": {"cell": {"a": 6.571, "c": 5.488}, "sites": [["Zr", "2a", 0, 0, 0], ["Ta", "4d", 0, 0.5, 0.25], ["Ga", "8h", 0.3041, 0.3041, 0]], "relaxed_in": "r²SCAN", "starting_structure": "a guess, made by putting other elements into another crystal's structure, and relaxing or resizing it with learned potentials"}, "values": {"mean_charges_e": {"Zr": 1.46, "Ta": 0.6, "Ga": -0.67}, "mean_basin_volumes_Å3": {"Zr": 15.8, "Ta": 16.5, "Ga": 17.4}}, "ground_state": {"method": "r²SCAN", "program": "our DFT code", "energy_above_hull_meV_per_atom": 39, "magnetic_order": "none"}, "run_times": {"this_property": ["Our DFT code, r²SCAN single point with Bader charges (7 atoms, 9×9×9 k-mesh): 21 s on 4 vCPUs (AMD EPYC)."]}}